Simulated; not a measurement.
{"formula": "Ba4Rh3NbO12", "space_group": "R-3m", "property": "orbital make-up of the electronic states", "method": {"name": "r²SCAN, with Löwdin's projections of the states", "program": "our DFT code", "known_error": "In our tests on 61 crystals, our DFT code and VASP agreed within 0.05 eV on a centre and 1 point on a share nine times in ten, but another choice of orbitals often changes a share by 10 to 60% of itself, and typically moves a centre by 0.1 eV, or by 0.3 for an early metal's d and 0.7 for a metal's p."}, "notes": ["Our DFT code projects the states on free atoms' orbitals, made orthogonal by Löwdin's method, and our own script averages over energy, so counts and shares are approximate.", "A shell's centre is the mean energy of the middle 80% of its filled states, over all its element's atoms, and its marks are the means around their 10% and 90% points. Its count includes its share of the bonds, so a formally empty shell has one too.", "What a shell has below the lowest energy that is counted, as in the 2s bands of N, O and F, is left out, so its count can be short.", "Energies are from the Fermi level, and states are counted down to −12 eV, or −17 for Ba 5p. A shell may have gaps between its marks, so its centre is a mean and needn't be a level. Weight in a distant band can pull a mark far out, and the centre too.", "Densities of states are of both spins, and are converged to about 5%, except beside narrow peaks and in dips. Those at the Fermi level are averaged over about 0.1 eV, so beside a steep edge they take in its tail.", "The rest of the states lies in shells that aren't named, such as most elements' outer s, or in no orbital, as between the atoms. Most metals' empty p shells aren't projected on, so their neighbours' counts and shares take in part of that weight.", "The empty d shell of Ba is projected on for the shares, and not for the counts.", "The d shell of Ba is wide enough to take in part of the neighbours' states, so its weight at the Fermi level can be too high.", "These states are calculated without spin–orbit coupling, which would split Ba 5p."], "values": {"filled_shells": {"Ba 5p": {"electrons_per_atom": 5.9, "centre_eV": -11.69, "lower_mark_eV": -12.0, "upper_mark_eV": -10.4}, "Rh 4d": {"electrons_per_atom": 7.1, "centre_eV": -3.65, "lower_mark_eV": -6.4, "upper_mark_eV": -0.5}, "Nb 4d": {"electrons_per_atom": 2.7, "centre_eV": -4.78, "lower_mark_eV": -6.5, "upper_mark_eV": -2.5}, "O 2p": {"electrons_per_atom": 5.0, "centre_eV": -3.5, "lower_mark_eV": -6.0, "upper_mark_eV": -1.3}}, "states_at_the_fermi_level_per_eV_per_atom": 0.084, "mean_states_per_eV_per_atom_in_ranges_from_the_fermi_level": {"−1.5 to 0 eV": 0.46, "−0.3 to 0 eV": 0.32, "0 to 0.3 eV": 0.33, "0 to 1.5 eV": 0.067}, "shares_at_the_fermi_level_percent": {"Rh 4d": 52, "O 2p": 43, "Ba 5d": 2, "Nb 4d": 1, "the rest": 2}, "states_at_the_fermi_level_per_eV_per_atom_of_its_element": {"Ba 5d": 0.007, "Rh 4d": 0.29, "Nb 4d": 0.018, "O 2p": 0.061}}, "structure": {"cell": {"a": 5.776, "c": 28.353}, "sites": [["Ba", "6c", 0, 0, 0.2137], ["Ba", "6c", 0, 0, 0.3709], ["Rh", "3a", 0, 0, 0], ["Rh", "6c", 0, 0, 0.087], ["Nb", "3b", 0, 0, 0.5], ["O", "18h", 0.1584, 0.8416, 0.9565], ["O", "18h", 0.1636, 0.8364, 0.5398]], "relaxed_in": "r²SCAN", "starting_structure": "a guess, made by putting other elements into another crystal's structure, and relaxing or resizing it with learned potentials"}, "ground_state": {"method": "r²SCAN", "program": "our DFT code", "energy_above_hull_meV_per_atom": 0, "magnetic_order": "none"}, "notes_on_the_results": {"notes": ["Within 1.5 eV of the Fermi level the density of states, per eV and atom and averaged over about 0.1 eV, is highest (0.79) at −0.45 eV. It stays above half of that from −1.38 to −0.12 eV. Within 1.5 eV of the Fermi level it is lowest (0.000) at +1.05 eV.", "The remaining notes are on the crystal's structure and ground state.", "The ground state's Fermi level lies about 0.3 eV below a gap of about 1.6 eV, with 2 holes between them for every 20 atoms."]}, "run_times": {"this_property": ["Our DFT code, r²SCAN single point with density of states, 2 runs (20 atoms, 7×7×7 k-mesh, 13×13×13 k-mesh for the density of states): 41 to 48 s each on 16 vCPUs (AMD EPYC).", "Of these, the runs added for the analysis of the shells (methods run: r²SCAN) used 11 vCPU-minutes.", "Of these, the runs added for the analysis of the Fermi level (methods run: r²SCAN) used 13 vCPU-minutes.", "A calculation may also rest on runs that weren't added for it."]}}